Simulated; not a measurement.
{"formula": "Hf2Nb2Au", "space_group": "I4/mmm", "property": "Bader charges", "method": {"name": "r²SCAN, with Bader's analysis of the density", "program": "our DFT code", "known_error": "In our tests on over 100 crystals, our DFT code's and VASP's mean charges of an element differed by 0.01 e in the median, and by about 0.3 e at most, in perchlorates, where our DFT code's match a calculation with all the electrons."}, "notes": ["A Bader charge is not an oxidation state: in a salt it's usually smaller, and in an alloy it also counts how the atoms share the space.", "Our own script averages the atoms' charges, and gives any maximum of the density on a bond between two like atoms of a non-metal or metalloid to those atoms.", "Electrons between the atoms, as in an electride, count as an atom's unless the density has a maximum there.", "The values leave out spin–orbit coupling."], "structure": {"cell": {"a": 3.387, "c": 16.691}, "sites": [["Hf", "4e", 0, 0, 0.3977], ["Nb", "4e", 0, 0, 0.2047], ["Au", "2a", 0, 0, 0]], "relaxed_in": "r²SCAN", "starting_structure": "a guess, made by putting other elements into another crystal's structure, and relaxing or resizing it with learned potentials"}, "values": {"mean_charges_e": {"Hf": 1.08, "Nb": -0.26, "Au": -1.65}, "mean_basin_volumes_Å3": {"Hf": 16.1, "Nb": 19.4, "Au": 24.9}}, "ground_state": {"method": "r²SCAN", "program": "our DFT code", "energy_above_hull_meV_per_atom": 3, "magnetic_order": "none"}, "run_times": {"this_property": ["Our DFT code, r²SCAN single point with Bader charges (5 atoms, 1,125 k-points): 20 s on 4 vCPUs (AMD EPYC)."]}}